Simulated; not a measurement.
{"property": "local vibrational modes of a defect", "host": "tetragonal SrTiO₃", "formula": "SrTiO3", "defect": "an interstitial H", "symbol": "H_i", "charge": "+1", "space_group_of_the_host": "I4/mcm", "series": ["Local modes of an interstitial atom in tetragonal SrTiO₃", "Local modes of H_i in tetragonal SrTiO₃, by charge", "Local modes of H_i(+1) across hosts"], "method": "Every value is calculated by DFT, and not measured, in the plane-wave PAW program VASP 6.6.1, and is in the meta-GGA r²SCAN unless it's under another method's name. The cell has 70 sites, on the lattice of r²SCAN in our DFT code, with one mean-value k-point, a cutoff of 500 eV and the PAW files H_GW, O_GW_new, Sr_sv_GW and Ti_sv_GW. Its charge has a uniform background, and its forces no correction for that. Each run began with a rough one in PBEsol, from neutral atoms, whose mismatch in charge can set off a BRMIX warning there. The form and spin that it starts from were the lowest at this charge in HSE06, in a search of many sites, shapes and spins in our DFT code, on an earlier build, in which this charge is stable for some Fermi levels. That leaves out states whose carrier spreads into the host's bands. Such a search misses a lower form in about 4% of cases. r²SCAN relaxed that start, and moved the light atom (H#1) by ±0.02 Å along three axes. The other force constants began as the perfect supercell's in r²SCAN, with guessed springs for new bonds. Those that a local mode needs were then calculated, by further moves along it, until at least 95% of it lay along calculated moves. That analysis is by our own code. To compare methods, the screened hybrid HSE06 and the GGAs PBEsol and RPBE were each set to relax the defect in that cell, and to move it there along the highest of those modes, up to three (only the highest of a degenerate set), allowing for a small change in their shape. All keep that one lattice. Each method's own would change its values. A stretch's anharmonic levels solve Schrödinger's equation on r²SCAN's curve along that mode alone. That leaves out its coupling to bends, rotation and the neighbours' own motion, which matters most for H between two atoms or in a strong hydrogen bond. There is no dispersion term, spin–orbit coupling, temperature or zero-point expansion of the lattice.", "lab_check": "For modes of H, r²SCAN passed a check against 43 measured lines, mostly stretches, in Si, Ge, III–V and II–VI compounds and oxides. Taking the anharmonic fundamental where one is given, it was 3.3% off on average and 12% at worst, and its changes between defects in one host were 15% off, with the right sign in all 61 that were over 3%. Ten of those stretches have only a harmonic value, which was 5% too high on average. With the same anharmonic shifts, HSE06 was about 4% off (mostly too high), PBEsol 6% (mostly too low) and RPBE 3%. Over both H and heavier atoms, 45 isotope shifts were 4.6% off. Most of the measured lines were read in abstracts, reviews and tables, and no mode in a gap of the host's bands was among them.", "known_error": "In 95 defects in oxides, nitrides and other crystals with wide gaps, a cell of about twice this size changed local modes by 0.5% on average and 2.6% at most, but for one that relaxed otherwise. A 2×2×2 k-mesh changed those of about 120 defects by 0.2% on average and 3% at most. Harder PAW files at 950 eV changed 115 defects' modes by 0.5% on average and 7% at most. Moving every atom changed three defects' by at most 0.2%. A mode near a band's edge can count as local in one cell and not in another, and one can be missed if it's weakly localised, above all in a gap, or if it lies mostly on a displaced neighbour. Under 1,000 cm⁻¹ HSE06's values, which come from its forces, are now and then rough. ", "definitions": "A local mode here lies outside the perfect crystal's phonon bands (over 1% above their top, or in a gap and 2.5% clear of them), and has at least 30% of its kinetic energy on the light atoms and their neighbours. The defect's other atoms may have modes of their own, which are given apart, and only where they were calculated and lie over 2% above the bands. The point group is that of the atoms within about 3 Å of the defect, to 0.05 Å. Modes that it makes degenerate are given as one, at their mean, since the cell's shape and its k-points can split them, and can lower the point group too. Wavenumbers are harmonic unless they're called anharmonic, and are for each element's commonest isotope. Whether a mode shows in infrared absorption or Raman scattering isn't calculated. A light atom's force constants and own wavenumbers are with every other atom held, along its three principal axes, and aren't lines of a spectrum. Its quartiles are those of the wavenumbers among which its kinetic energy along that axis is shared once all atoms move. Inside the host's bands these are rough, since they rest mostly on the perfect crystal's force constants, and are no sharp lines. A small v is a vacancy.", "notes": ["In r²SCAN the perfect supercell has unstable modes, down to 100i cm⁻¹, so the host may itself distort about the defect."], "structure_in_r²SCAN": {"shape": "One H lies between the sites, with 1 O at 0.97 Å.", "point_group": "C1, but within 0.15 Å of C2v", "atoms_Å": {"H#1": "0.000 0.000 0.000", "O#2": "0.679 -0.689 0.028", "Ti#3": "2.045 0.922 0.055", "Ti#4": "-0.947 -2.059 0.057", "Sr#5": "-0.900 0.846 -2.064", "Sr#6": "-0.889 0.841 2.104", "O#7": "0.410 1.988 -0.060"}, "largest_force_left_eV/Å": 0.009}, "electrons_in_r²SCAN": {"net_spin_μB": 0, "least_gap_within_one_spin_at_the_k_point_eV": 2.67, "energies_of_other_net_spins_above_it_unrelaxed_eV": {"2 μB": 2.65}}, "top_of_the_host's_phonon_bands_in_r²SCAN": "837 cm⁻¹, from the force constants of a perfect cell of 130 sites. Those lack the long-range field of the longest longitudinal optical waves, which may lie higher, or in a gap. Without that field a gap among the optical bands can also close, and a mode in it then isn't listed.", "local_modes": [{"r²SCAN_wavenumber_cm⁻¹": 3611, "degeneracy": 1, "lies": "332% above the host's phonon bands", "motion": "It mainly stretches O#2–H#1.", "shares_of_its_kinetic_energy": {"H#1": 0.94, "O#2": 0.06}, "moves_for_a_longest_of_1": {"H#1": "-0.70 0.71 -0.03", "O#2": "0.04 -0.04 0.00"}, "changes_of_bonds_with_those_moves": {"H#1–O#2": 1.06, "H#1–Ti#3": 0.35, "H#1–Ti#4": 0.35, "H#1–Sr#5": -0.54, "H#1–Sr#6": -0.47}, "direction_of_H#1's_move": "88° from the c axis", "isotopes_in_r²SCAN": [{"change": "D in place of H at H#1", "wavenumber_cm⁻¹": 2626, "shift_cm⁻¹": -984.8, "ratio_of_H's_to_D's": 1.375}, {"change": "¹⁸O in place of ¹⁶O at O#2", "wavenumber_cm⁻¹": 3600, "shift_cm⁻¹": -11.4}], "anharmonic_in_r²SCAN": {"fundamental_cm⁻¹": 3417, "change_from_the_harmonic_%": -5.4, "first_overtone_cm⁻¹": 6629, "fundamental_with_D_cm⁻¹": 2525, "ratio_of_H's_to_D's": 1.353, "change_in_O#2–H#1_in_Å_and_energy_in_eV": ["-0.253 2.962", "-0.126 0.503", "0.000 0.000", "0.126 0.270", "0.253 0.814", "0.379 1.399", "0.505 1.925"]}, "by_method_cm⁻¹": {"r²SCAN": 3611, "HSE06": 3709, "PBEsol": 3339, "RPBE": 3484}, "methods'_range_as_%_of_their_mean": 10.4}, {"r²SCAN_wavenumber_cm⁻¹": 957, "degeneracy": 1, "lies": "14% above the host's phonon bands", "motion": "H#1 moves across its bond to O#2: a bend, or wag.", "shares_of_its_kinetic_energy": {"H#1": 0.97}, "moves_for_a_longest_of_1": {"H#1": "0.00 -0.05 -1.00"}, "changes_of_bonds_with_those_moves": {"H#1–Sr#5": -0.85, "H#1–Sr#6": 0.89}, "direction_of_H#1's_move": "3° from the c axis", "isotopes_in_r²SCAN": [{"change": "D in place of H at H#1", "no_value": "It then mixes with other modes, or no longer counts as local."}], "by_method_cm⁻¹": {"r²SCAN": 957, "HSE06": 966, "PBEsol": 967, "RPBE": 946}, "methods'_range_as_%_of_their_mean": 2.2}], "light_atoms_in_r²SCAN": [{"atom": "H#1", "neighbours_Å": {"O#2": 0.968, "Ti#3": 2.244, "Ti#4": 2.268, "Sr#5": 2.405, "Sr#6": 2.434}, "nearest_N_O_or_F_that_it_faces": "O#7, at 2.03 Å from it and 2.69 Å from O#2, with an angle of 124° at the H", "principal_axes": [{"axis": "-0.70 0.71 -0.04", "force_constant_eV/Å²": 45.6, "own_wavenumber_cm⁻¹": 3508, "quartiles_cm⁻¹": [3610, 3610, 3610]}, {"axis": "0.00 0.05 1.00", "force_constant_eV/Å²": 3.31, "own_wavenumber_cm⁻¹": 946, "quartiles_cm⁻¹": [960, 960, 960]}, {"axis": "0.71 0.70 -0.03", "force_constant_eV/Å²": 1.77, "own_wavenumber_cm⁻¹": 690, "quartiles_cm⁻¹": [720, 720, 720]}], "harmonic_zero_point_energy_saved_by_D_meV": 90}], "bonds_by_method_Å": {"H#1–O#2": {"r²SCAN": 0.968, "HSE06": 0.964, "PBEsol": 0.989, "RPBE": 0.977}, "H#1···O#7": {"r²SCAN": 2.031, "HSE06": 2.06, "PBEsol": 2.153, "RPBE": 2.022}}, "host_crystal": {"primitive_cell_Å": ["-5.5178 0.0000 0.0000", "0.0000 -5.5178 0.0000", "2.7589 2.7589 3.9129"], "supercell_matrices": {"70 sites": [[0, -1, 1], [2, 0, 1], [1, 2, 2]]}}, "run_times": ["r²SCAN relaxation, force constants and local modes, in VASP, in the small cell (71 atoms): 3,233 s on 16 vCPUs (AMD EPYC).", "HSE06 relaxation and displacements, in VASP, in the small cell (71 atoms): 4,692 s on 32 vCPUs (Intel Xeon).", "PBEsol relaxation and displacements, in VASP, in the small cell (71 atoms): 1,373 s on 16 vCPUs (AMD EPYC).", "RPBE relaxation and displacements, in VASP, in the small cell (71 atoms): 1,243 s on 16 vCPUs (AMD EPYC).", "r²SCAN single point at another spin, in VASP, in the small cell (71 atoms): 313 s on 16 vCPUs (Intel Xeon)."]}